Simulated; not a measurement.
{"formula": "Ir2Cd3H12", "space_group": "P1", "property": "Bader charges", "method": {"name": "r²SCAN, with Bader's analysis of the density", "program": "our DFT code", "known_error": "In our tests on over 100 crystals, our DFT code's and VASP's mean charges of an element differed by 0.01 e in the median, and by about 0.3 e at most, in perchlorates, where our DFT code's match a calculation with all the electrons."}, "notes": ["Sites are numbered by element in the order of the structure's list, and are given only where an element's atoms differ by 0.05 e or more.", "A Bader charge is not an oxidation state: in a salt it's usually smaller, and in an alloy it also counts how the atoms share the space.", "Our own script averages the atoms' charges, and gives any maximum of the density on a bond between two like atoms of a non-metal or metalloid to those atoms.", "The values leave out spin–orbit coupling.", "The remaining notes are on the crystal's structure and ground state.", "The gap in r²SCAN is typically 20 to 30% too narrow, by our tests."], "structure": {"cell": {"a": 4.71, "b": 4.955, "c": 8.784, "alpha": 75.89, "beta": 88.63, "gamma": 60.55}, "sites": [["Ir", "1a", 0, 0, 0], ["Ir", "1a", 0.4747, 0.1172, 0.4865], ["Cd", "1a", 0.1528, 0.7753, 0.473], ["Cd", "1a", 0.3509, 0.3168, 0.1384], ["Cd", "1a", 0.5223, -0.0289, 0.8229], ["H", "1a", 0.0359, 0.2727, 0.8598], ["H", "1a", -0.013, 0.1935, 0.1326], ["H", "1a", 0.1352, 0.227, 0.3766], ["H", "1a", 0.1967, 0.3259, 0.594], ["H", "1a", 0.3937, 0.7603, 0.0652], ["H", "1a", 0.5137, 0.4083, 0.3671], ["H", "1a", 0.5273, 0.7763, 0.6124], ["H", "1a", 0.6145, 0.2887, 0.9332], ["H", "1a", 0.693, 0.8774, 0.3754], ["H", "1a", 0.7706, 0.0929, 0.5956], ["H", "1a", 0.8911, 0.787, 0.1381], ["H", "1a", 1.0322, 0.7889, 0.8725]], "relaxed_in": "r²SCAN", "starting_structure": "a guess, made by putting other elements into another crystal's structure, and relaxing or resizing it with learned potentials"}, "values": {"mean_charges_e": {"Ir": 0.06, "Cd": 0.97, "H": -0.25}, "charges_of_unlike_sites_e": {"Cd1": 0.93, "Cd2": 1.02, "Cd3": 0.96, "H1": -0.26, "H2": -0.28, "H3": -0.24, "H4": -0.24, "H5": -0.25, "H6": -0.23, "H7": -0.26, "H8": -0.28, "H9": -0.24, "H10": -0.23, "H11": -0.25, "H12": -0.26}, "mean_basin_volumes_Å3": {"Ir": 18.1, "Cd": 17.8, "H": 6.9}}, "ground_state": {"method": "r²SCAN", "program": "our DFT code", "energy_above_hull_meV_per_atom": 0, "magnetic_order": "none"}, "run_times": {"this_property": ["Our DFT code, r²SCAN single point with Bader charges (17 atoms, 256 k-points): 17 s on 16 vCPUs (AMD EPYC)."]}}